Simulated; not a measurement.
{"material": "Pnnm FeP₂(010) on Immm Na₂PtO₂(011)", "family": "junctions of semiconductors and insulators", "design": {"substrate": "Na2PtO2", "film": "FeP2", "fit": 1}, "method": "One abrupt interface between two stoichiometric slabs in vacuum, at 0 K, with the film strained to the substrate. Indices are on the axes of each space group's standard setting. Each crystal was relaxed beforehand in r²SCAN+rVV10 in VASP. The learned potential PET-MAD ranked its faces and endings, and with D3 chose the arrangement, and but for magnetic metals and some other magnets set the film's thinning and inner displacements and each slab's far face, which DFT holds as they are. r²SCAN+rVV10 in our DFT code (PAW, 480 eV, dipole correction) relaxed up to 6 Å on each side of the interface, and the same atoms of each slab alone, for up to three pairs of endings. The values are those of the pair with the highest work of separation less the cost of its two cuts, which is the potential's less what the bare slabs gain in DFT. Band edges are those of the unstrained bulk crystals in HSE06, plus any spin–orbit shift from r²SCAN in VASP, lined up by the atoms' potentials in each slab's middle, and followed to the interface along any field there.", "check_against_measurements": {"summary": "The valence offsets were compared with published measurements on 103 pairs, whatever face was measured, and the conduction offsets on 40, many of them derived from measured gaps. They were 0.91 and 0.93 eV off (root mean square). Half of the valence offsets were within 0.38 eV, but 19 missed by over 1 eV, and the worst by 3.9 eV. Sorted afterwards, those with a face that is said to be made neutral by a partly filled plane, or with a warning of a field, did no better than predicting no change, and those with a gap of over 6 eV were about 1.2 eV off. The work and the dipole are unchecked. About a fifth of the library was added after this comparison: most of its magnets, ordered alloys and semimetals, every crystal of over 24 atoms, and those with Pr, Nd or a noble gas.", "properties": {"valence offset": {"bar": "missed, with a mean error in a change of 0.92 eV, against a bar of 0.35 and 1.76 for predicting no change", "least_change_taken_as_resolved": "0.95 eV"}, "conduction offset": {"bar": "missed, with a mean error in a change of 0.70 eV, against a bar of 0.35 and 1.42 for predicting no change", "least_change_taken_as_resolved": "0.95 eV"}}}, "known_limit": "Our DFT code often warns that a k-mesh, which is shifted off Γ, lacks the crystal's symmetry. For 107 bulk crystals with that warning, the HSE06 gaps were within 0.1 eV of VASP's. Its effect on the slabs is untested.", "warnings": ["Nothing tests how far the two crystals would react in time, or whether this interface could be grown. Other faces, endings or oxygen contents can give very different values."], "caution": "Some of these results are doubtful; see the notes after them.", "substrate": {"formula": "Na2PtO2", "space_group": "Immm", "lattice_lengths_A": [3.136, 4.539, 9.351], "face": "(011)", "cells_in_the_ending": 1, "outer_planes_before_relaxing": "Na, O at 0.7 Å, Pt at 1.3 Å, O at 1.9 Å", "on_the_relaxed_bare_face": "each element's outermost atom lies at a depth of 0.0 Å for Na, 0.6 Å for O and 1.2 Å for Pt", "hse06_gap_eV": 3.19, "r2scan_rvv10_gap_without_spin_orbit_coupling_eV": 1.97, "spin_orbit_coupling_included": true, "bare_ionisation_energy_eV": 3.05, "bare_electron_affinity_eV": -0.14}, "film": {"formula": "FeP2", "space_group": "Pnnm", "lattice_lengths_A": [4.918, 5.621, 2.711], "face": "(010)", "cells_in_the_ending": 1, "outer_planes_before_relaxing": "P, Fe at 0.7 Å, P at 1.5 Å, P at 2.8 Å", "on_the_relaxed_bare_face": "each element's outermost atom lies at a depth of 0.0 Å for P and 1.0 Å for Fe", "note": "The lattice lengths are the unstrained crystal's, and the bare levels the strained film's.", "hse06_gap_eV": 1.61, "r2scan_rvv10_gap_without_spin_orbit_coupling_eV": 0.68, "spin_orbit_coupling_included": false, "bare_ionisation_energy_eV": 6.39, "bare_electron_affinity_eV": 4.78}, "fit": "4 cells of FeP₂(010) on 3 of Na₂PtO₂(011), with [10-2] along [31-1], in 48.9 Å² and 171 atoms; the film is strained by −4.1% and −4.4% in the plane and +1.6% along its normal", "values": {"valence_offset_eV": -0.54, "conduction_offset_eV": -2.11, "work_of_separation_J_per_m2": 0.68, "shortest_distance_across_A": 2.85, "interface_dipole_eV": 2.81, "alignment": "staggered (type II), with the lower conduction edge in FeP₂ and the higher valence edge in Na₂PtO₂"}, "standard_errors": {}, "definitions": {"valence_offset_eV": "The film's valence edge less the substrate's.", "conduction_offset_eV": "The film's conduction edge less the substrate's.", "work_of_separation_J_per_m2": "The energy to part the interface into two relaxed slabs, with the film still strained.", "shortest_distance_across_A": "The shortest distance between an atom of the substrate and one of the film.", "interface_dipole_eV": "How far joining raises the film's levels against the substrate's, from where a common vacuum level puts them."}, "search": ["the learned potential PET-MAD, with D3's dispersion, relaxed 32 placings, and has a work of separation of 0.83 J/m² for this one", "Na₂PtO₂ ends, before relaxing and in one cell of its face, in Na, O at 0.7 Å, Pt at 1.3 Å, O at 1.9 Å", "FeP₂ ends, before relaxing and in one cell of its face, in P, Fe at 0.7 Å, P at 1.5 Å, P at 2.8 Å"], "other_endings": [], "bonding": "shortest distance across 2.85 Å (P–Na, the film's atom first); contacts within 1.17 times their covalent radii and 0.7 Å of both atoms' shortest: P–Na 10.2 per nm² at 2.85–3.19 Å, Fe–Na 2.0 per nm² at 3.43 Å", "structure": {"cell_A": [[-4.704, -5.197, 0.0], [4.704, -5.197, 0.0], [0.0, 0.0, 57.6]], "symbols": "Na O Pt O Na Na O Pt O Na Na O Pt O Na Na O Pt O Na Na O Pt O Na Na O Pt O Na Na O Pt O Na Na O Pt O Na Na O Pt O Na Na O Pt O Na Na O Pt O Na Na O Pt O Na Na O Pt O Na Na O Pt O Na Na O Pt O Na P Fe P P Fe P P Fe P P Fe P P Fe P P Fe P P Fe P P Fe P P Fe P P Fe P P Fe P P Fe P P Fe P P Fe P P Fe P P Fe P P Fe P P Fe P P Fe P P Fe P P Fe P P Fe P P Fe P P Fe P P Fe P P Fe P P Fe P P Fe P P Fe P P Fe P P Fe P P Fe P", "substrate_atoms": 75, "positions_from_the_learned_potential_A": [[0.0, -5.18, 7.3], [-1.57, -3.69, 7.92], [-0.0, -2.52, 8.52], [3.13, -6.53, 9.11], [-1.58, -4.96, 9.87], [-1.57, -1.99, 11.3], [-0.0, -0.44, 12.04], [0.0, -4.45, 12.62], [-1.57, -3.26, 13.2], [-0.0, -1.72, 13.94], [-1.57, -3.96, 15.38], [-0.0, -2.42, 16.12], [3.14, -6.43, 16.7], [-0.0, -0.04, 17.28], [-0.0, -3.7, 18.02], [0.0, -0.74, 19.46], [-0.0, -4.41, 20.21], [-1.57, -3.22, 20.78], [-0.0, -2.04, 21.34], [3.14, -5.67, 22.14], [-0.01, -2.71, 23.53], [3.14, -6.4, 24.33], [-1.57, -5.2, 24.8], [-0.01, -4.04, 25.35], [-1.57, -2.58, 26.26], [3.14, -5.18, 7.3], [1.57, -3.69, 7.92], [-1.57, -7.71, 8.52], [-3.14, -6.53, 9.11], [1.56, -4.96, 9.87], [1.57, -1.99, 11.3], [-1.57, -5.64, 12.04], [3.14, -4.45, 12.62], [1.57, -3.26, 13.2], [-1.57, -6.92, 13.94], [1.57, -3.96, 15.38], [-1.57, -7.62, 16.12], [-3.14, -6.43, 16.7], [-1.57, -5.24, 17.28], [3.14, -3.7, 18.02], [-1.57, -5.94, 19.46], [3.14, -4.41, 20.21], [1.57, -3.22, 20.78], [-1.57, -7.23, 21.35], [-3.13, -5.68, 22.12], [-1.55, -7.91, 23.55], [-3.13, -6.4, 24.28], [1.57, -5.19, 24.81], [3.15, -4.04, 25.38], [1.55, -2.58, 26.13], [-3.14, -5.18, 7.3], [-0.0, -8.88, 7.92], [1.57, -7.71, 8.52], [-0.0, -6.53, 9.11], [-0.01, -10.16, 9.87], [-0.0, -7.19, 11.3], [1.57, -5.64, 12.04], [-3.14, -4.45, 12.62], [0.0, -8.45, 13.2], [1.57, -6.92, 13.94], [0.0, -9.16, 15.38], [1.57, -7.62, 16.12], [0.0, -6.43, 16.7], [1.57, -5.24, 17.28], [-3.14, -3.7, 18.02], [1.57, -5.94, 19.46], [-3.14, -4.41, 20.21], [-0.0, -8.41, 20.78], [1.57, -7.23, 21.35], [0.0, -5.68, 22.14], [1.57, -7.89, 23.54], [0.01, -6.41, 24.33], [-4.7, -5.2, 24.8], [-3.13, -4.03, 25.31], [0.03, -7.79, 26.31], [-0.75, -7.92, 50.3], [0.83, -6.62, 49.34], [-2.27, -2.72, 48.68], [0.12, -6.62, 47.34], [-1.45, -2.72, 46.59], [1.7, -6.62, 45.82], [-0.66, -7.92, 44.52], [0.91, -6.62, 43.75], [-2.22, -2.72, 42.98], [0.13, -6.62, 41.66], [-1.44, -2.73, 40.9], [1.69, -6.62, 40.13], [-0.66, -7.92, 38.8], [0.91, -6.62, 38.04], [-2.22, -2.72, 37.27], [0.13, -6.62, 35.95], [-1.44, -2.73, 35.18], [1.69, -6.62, 34.42], [-0.65, -7.92, 33.11], [0.9, -6.62, 32.34], [-2.23, -2.72, 31.6], [0.08, -6.62, 30.25], [-1.53, -2.72, 29.6], [1.61, -6.58, 28.62], [-0.75, -5.32, 50.3], [0.83, -4.02, 49.34], [2.44, -5.32, 48.68], [0.12, -4.02, 47.34], [3.25, -5.32, 46.59], [1.7, -4.02, 45.82], [-0.66, -5.32, 44.52], [0.91, -4.02, 43.75], [2.48, -5.32, 42.98], [0.13, -4.02, 41.66], [3.26, -5.33, 40.9], [1.69, -4.03, 40.13], [-0.66, -5.32, 38.8], [0.91, -4.02, 38.04], [2.48, -5.32, 37.27], [0.13, -4.02, 35.95], [3.26, -5.33, 35.18], [1.69, -4.03, 34.42], [-0.65, -5.32, 33.11], [0.9, -4.02, 32.35], [2.47, -5.32, 31.6], [0.08, -4.01, 30.26], [3.18, -5.32, 29.6], [1.61, -4.05, 28.65], [-0.75, -2.72, 50.3], [0.83, -1.42, 49.34], [2.44, -2.72, 48.68], [0.12, -1.42, 47.34], [-1.45, -7.92, 46.59], [-3.0, -6.62, 45.82], [-0.66, -2.73, 44.52], [0.91, -1.42, 43.75], [-2.22, -7.92, 42.98], [0.13, -1.43, 41.66], [-1.44, -7.93, 40.9], [-3.01, -6.62, 40.13], [-0.66, -2.73, 38.8], [0.91, -1.42, 38.04], [-2.22, -7.92, 37.27], [0.13, -1.43, 35.95], [-1.44, -7.93, 35.18], [-3.01, -6.62, 34.42], [-0.65, -2.73, 33.11], [0.9, -1.43, 32.34], [-2.24, -7.92, 31.6], [0.07, -1.43, 30.26], [-1.54, -7.92, 29.6], [-3.1, -6.57, 28.66], [3.96, -5.32, 50.3], [0.83, -9.22, 49.34], [-2.27, -5.32, 48.68], [0.12, -9.22, 47.34], [-1.45, -5.32, 46.59], [-3.0, -4.02, 45.82], [4.04, -5.32, 44.52], [0.91, -9.22, 43.75], [-2.22, -5.32, 42.98], [0.13, -9.22, 41.66], [-1.44, -5.33, 40.9], [-3.01, -4.03, 40.13], [4.04, -5.32, 38.8], [0.91, -9.22, 38.04], [-2.22, -5.32, 37.27], [0.13, -9.22, 35.95], [-1.44, -5.33, 35.18], [-3.01, -4.03, 34.42], [4.05, -5.32, 33.11], [0.9, -9.22, 32.34], [-2.23, -5.32, 31.6], [0.07, -9.21, 30.26], [-1.51, -5.32, 29.61], [-3.09, -4.05, 28.66]], "relaxed_positions_A": [[0.0, -5.18, 7.3], [-1.57, -3.69, 7.92], [-0.0, -2.52, 8.52], [3.13, -6.53, 9.11], [-1.58, -4.96, 9.87], [-1.57, -1.99, 11.3], [0.0, -0.44, 12.04], [0.0, -4.45, 12.62], [-1.57, -3.26, 13.2], [0.0, -1.72, 13.94], [-1.57, -3.96, 15.38], [0.0, -2.42, 16.12], [3.14, -6.43, 16.7], [0.0, -0.04, 17.28], [0.0, -3.7, 18.02], [0.0, -0.74, 19.46], [0.0, -4.41, 20.21], [-1.57, -3.22, 20.78], [-0.0, -2.03, 21.35], [3.14, -5.68, 22.13], [-0.01, -2.75, 23.5], [3.13, -6.45, 24.35], [-1.57, -5.26, 24.81], [-0.01, -4.08, 25.33], [-1.58, -2.64, 26.23], [3.14, -5.18, 7.3], [1.57, -3.69, 7.92], [-1.57, -7.71, 8.52], [-3.14, -6.53, 9.11], [1.56, -4.96, 9.87], [1.57, -1.99, 11.3], [-1.57, -5.64, 12.04], [3.14, -4.45, 12.62], [1.57, -3.26, 13.2], [-1.57, -6.92, 13.94], [1.57, -3.96, 15.38], [-1.57, -7.62, 16.12], [-3.14, -6.43, 16.7], [-1.57, -5.24, 17.28], [3.14, -3.7, 18.02], [-1.57, -5.94, 19.46], [3.14, -4.41, 20.21], [1.57, -3.22, 20.78], [-1.57, -7.23, 21.35], [-3.13, -5.68, 22.12], [-1.55, -7.96, 23.52], [-3.14, -6.45, 24.29], [1.57, -5.25, 24.84], [3.15, -4.08, 25.36], [1.55, -2.62, 26.12], [-3.14, -5.18, 7.3], [-0.0, -8.88, 7.92], [1.57, -7.71, 8.52], [-0.0, -6.53, 9.11], [-0.01, -10.16, 9.87], [-0.0, -7.19, 11.3], [1.57, -5.64, 12.04], [-3.14, -4.45, 12.62], [0.0, -8.45, 13.2], [1.57, -6.92, 13.94], [0.0, -9.16, 15.38], [1.57, -7.62, 16.12], [0.0, -6.43, 16.7], [1.57, -5.24, 17.28], [-3.14, -3.7, 18.02], [1.57, -5.94, 19.46], [-3.14, -4.41, 20.21], [0.0, -8.41, 20.78], [1.57, -7.22, 21.35], [0.0, -5.68, 22.13], [1.57, -7.93, 23.5], [0.01, -6.46, 24.35], [-4.7, -5.25, 24.82], [-3.13, -4.07, 25.28], [0.04, -7.84, 26.28], [-0.77, -7.9, 50.37], [0.8, -6.6, 49.41], [-2.29, -2.7, 48.74], [0.1, -6.6, 47.41], [-1.47, -2.71, 46.66], [1.68, -6.61, 45.89], [-0.68, -7.91, 44.59], [0.89, -6.61, 43.82], [-2.24, -2.71, 43.05], [0.11, -6.61, 41.73], [-1.46, -2.71, 40.96], [1.67, -6.61, 40.2], [-0.68, -7.91, 38.87], [0.89, -6.61, 38.11], [-2.24, -2.71, 37.34], [0.11, -6.61, 36.02], [-1.46, -2.71, 35.25], [1.67, -6.61, 34.49], [-0.68, -7.91, 33.17], [0.89, -6.61, 32.4], [-2.26, -2.71, 31.65], [0.1, -6.61, 30.27], [-1.53, -2.71, 29.66], [1.65, -6.6, 28.66], [-0.77, -5.3, 50.37], [0.8, -4.0, 49.41], [2.42, -5.3, 48.74], [0.1, -4.01, 47.41], [3.23, -5.31, 46.66], [1.68, -4.01, 45.89], [-0.68, -5.31, 44.59], [0.89, -4.01, 43.82], [2.46, -5.3, 43.05], [0.11, -4.01, 41.73], [3.24, -5.31, 40.96], [1.67, -4.01, 40.2], [-0.68, -5.31, 38.87], [0.89, -4.01, 38.11], [2.46, -5.3, 37.34], [0.11, -4.01, 36.02], [3.24, -5.31, 35.25], [1.67, -4.01, 34.49], [-0.68, -5.31, 33.16], [0.89, -4.01, 32.41], [2.45, -5.31, 31.65], [0.11, -4.01, 30.29], [3.18, -5.31, 29.66], [1.64, -4.03, 28.69], [-0.77, -2.7, 50.37], [0.8, -1.4, 49.41], [2.42, -2.7, 48.74], [0.1, -1.41, 47.41], [-1.47, -7.91, 46.66], [-3.02, -6.61, 45.89], [-0.68, -2.71, 44.59], [0.89, -1.41, 43.82], [-2.24, -7.9, 43.05], [0.11, -1.41, 41.73], [-1.46, -7.91, 40.96], [-3.04, -6.61, 40.2], [-0.68, -2.71, 38.87], [0.89, -1.41, 38.11], [-2.24, -7.9, 37.34], [0.11, -1.41, 36.02], [-1.46, -7.91, 35.25], [-3.04, -6.61, 34.49], [-0.68, -2.71, 33.17], [0.89, -1.41, 32.4], [-2.26, -7.91, 31.65], [0.1, -1.42, 30.29], [-1.54, -7.91, 29.66], [-3.06, -6.58, 28.68], [3.94, -5.3, 50.37], [0.8, -9.2, 49.41], [-2.29, -5.3, 48.74], [0.1, -9.2, 47.41], [-1.47, -5.31, 46.66], [-3.02, -4.01, 45.89], [4.02, -5.31, 44.59], [0.89, -9.21, 43.82], [-2.24, -5.3, 43.05], [0.11, -9.21, 41.73], [-1.46, -5.31, 40.96], [-3.04, -4.01, 40.2], [4.02, -5.31, 38.87], [0.89, -9.21, 38.11], [-2.24, -5.3, 37.34], [0.11, -9.21, 36.02], [-1.46, -5.31, 35.25], [-3.04, -4.01, 34.49], [4.03, -5.31, 33.16], [0.89, -9.21, 32.41], [-2.26, -5.31, 31.65], [0.1, -9.21, 30.29], [-1.52, -5.31, 29.66], [-3.06, -4.02, 28.69]], "largest_force_eV_per_A": 0.059}, "notes_on_the_results": {"warnings": ["The joined cell has next to no gap in r²SCAN, so the offsets depend on how the states there are filled."]}, "run_times": ["structure search with the learned potential PET-MAD and D3 (171 atoms): 249 s on 16 vCPUs (AMD EPYC).", "r²SCAN+rVV10 potentials and edges of a bulk crystal in our DFT code, 2 runs (5 to 6 atoms): 5 to 7 s each on 16 vCPUs (AMD EPYC).", "HSE06 band edges of a bulk crystal in our DFT code, 2 runs (5 to 6 atoms): 6 to 7 s each on 16 vCPUs (AMD EPYC).", "r²SCAN+rVV10 relaxation of a slab in our DFT code, 3 runs (75 to 171 atoms): 39 to 586 s each on 16 vCPUs (AMD EPYC, Intel Xeon).", "r²SCAN+rVV10 single point of a slab in our DFT code, 3 runs (75 to 171 atoms): 39 to 564 s each on 16 vCPUs (AMD EPYC, Intel Xeon)."]}